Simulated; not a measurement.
{"formula": "FrEuCl3", "space_group": "P4/mbm", "property": "a calculation that gave no result", "of": {"calculation": "magnetocrystalline anisotropy", "settings": {"functional": "r2SCAN", "self-consistent": true}}, "method": {"name": "magnetocrystalline anisotropy, for the crystal as relaxed in r²SCAN+rVV10", "program": "dft"}, "notes": ["The remaining notes are on the crystal's structure and ground state.", "Nearly all the compounds of Fr from which the hull is built are copies of like elements' compounds, so a missing competing phase is likelier than usual.", "r²SCAN can make the volume of a compound of divalent Eu 5% too small.", "r²SCAN puts europium's filled 4f states too high, so the real gap may be much wider than r²SCAN's.", "With spin–orbit coupling a gap in r²SCAN+rVV10 is usually too narrow, so it needn't be nearer the real one than the gap without.", "r²SCAN+rVV10 can choose the wrong magnetic order, or give one to a crystal that really has none."], "structure": {"cell": {"a": 7.832, "c": 5.655}, "sites": [["Fr", "2c", 0, 0.5, 0.5], ["Eu", "2a", 0, 0, 0], ["Cl", "2b", 0, 0, 0.5], ["Cl", "4g", 0.2066, 0.7066, 0]], "relaxed_in": "r²SCAN+rVV10", "starting_structure": "a guess, made by putting other elements into another crystal's structure, with its cell estimated from like compounds, by learned potentials and a fit to DFT's volumes"}, "ground_state": {"method": "r²SCAN+rVV10", "program": "dft", "energy_above_hull_meV_per_atom": 0, "magnetic_order": "ferromagnetic"}, "notes_on_the_results": {"notes": ["The anisotropy is not settled, since the spins' response to spin–orbit coupling comes out unstable. An unstable response may be the method's fault, or the calculated collinear order may be no minimum."]}, "run_times": {"this_calculation": ["r²SCAN single point with force-theorem magnetic anisotropy, stopped by an error, 3 runs (10 atoms, 54 k-points, spin-polarised): 28 to 66 s each on 16 vCPUs (Intel Xeon), summing to 2.5 min."]}}